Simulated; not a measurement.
{"material": "P6₃/mmc BN(0001) on Pm-3m CsAu(110)", "family": "junctions of semiconductors and insulators", "design": {"substrate": "CsAu", "film": "BN", "fit": 1}, "method": "One abrupt interface between two stoichiometric slabs in vacuum, at 0 K, with the film strained to the substrate. Indices are on the axes of each space group's standard setting. Each crystal was relaxed beforehand in r²SCAN+rVV10 in VASP. The learned potential PET-MAD ranked its faces and endings, and with D3 chose the arrangement, and but for magnetic metals and some other magnets set the film's thinning and inner displacements and each slab's far face, which DFT holds as they are. r²SCAN+rVV10 in our DFT code (PAW, 480 eV, dipole correction) relaxed up to 6 Å on each side of the interface, and the same atoms of each slab alone, for up to three pairs of endings. The values are those of the pair with the highest work of separation less the cost of its two cuts, which is the potential's less what the bare slabs gain in DFT. Band edges are those of the unstrained bulk crystals in HSE06, plus any spin–orbit shift from r²SCAN in VASP, lined up by the atoms' potentials in each slab's middle, and followed to the interface along any field there.", "check_against_measurements": {"summary": "The valence offsets were compared with published measurements on 103 pairs, whatever face was measured, and the conduction offsets on 40, many of them derived from measured gaps. They were 0.91 and 0.93 eV off (root mean square). Half of the valence offsets were within 0.38 eV, but 19 missed by over 1 eV, and the worst by 3.9 eV. Sorted afterwards, those with a face that is said to be made neutral by a partly filled plane, or with a warning of a field, did no better than predicting no change, and those with a gap of over 6 eV were about 1.2 eV off. The work and the dipole are unchecked. About a fifth of the library was added after this comparison: most of its magnets, ordered alloys and semimetals, every crystal of over 24 atoms, and those with Pr, Nd or a noble gas.", "properties": {"valence offset": {"bar": "missed, with a mean error in a change of 0.92 eV, against a bar of 0.35 and 1.76 for predicting no change", "least_change_taken_as_resolved": "0.95 eV"}, "conduction offset": {"bar": "missed, with a mean error in a change of 0.70 eV, against a bar of 0.35 and 1.42 for predicting no change", "least_change_taken_as_resolved": "0.95 eV"}}}, "warnings": ["Nothing tests how far the two crystals would react in time, or whether this interface could be grown. Other faces, endings or oxygen contents can give very different values."], "substrate": {"formula": "CsAu", "space_group": "Pm-3m", "lattice_lengths_A": [4.21, 4.21, 4.21], "face": "(110)", "cells_in_the_ending": 1, "outer_planes_before_relaxing": "CsAu, CsAu at 3.0 Å", "on_the_relaxed_bare_face": "each element's outermost atom lies at a depth of 0.0 Å for Cs and 0.2 Å for Au", "hse06_gap_eV": 1.07, "r2scan_rvv10_gap_without_spin_orbit_coupling_eV": 1.21, "spin_orbit_coupling_included": true, "bare_ionisation_energy_eV": 3.42, "bare_electron_affinity_eV": 2.35}, "film": {"formula": "BN", "space_group": "P6_3/mmc", "lattice_lengths_A": [2.502, 2.502, 6.471], "face": "(0001)", "cells_in_the_ending": 1, "outer_planes_before_relaxing": "BN, BN at 3.2 Å", "on_the_relaxed_bare_face": "each element's outermost atom lies at a depth of 0.0 Å for B and 0.0 Å for N", "note": "The lattice lengths are the unstrained crystal's, and the bare levels the strained film's.", "hse06_gap_eV": 5.52, "r2scan_rvv10_gap_without_spin_orbit_coupling_eV": 4.72, "spin_orbit_coupling_included": false, "bare_ionisation_energy_eV": 6.52, "bare_electron_affinity_eV": 1.0}, "fit": "14 cells of BN(0001) on 3 of CsAu(110), with [1-100] along [001], in 75.2 Å² and 216 atoms; the film is strained by +2.0% and −2.9% in the plane and +0.4% along its normal", "values": {"valence_offset_eV": -3.13, "conduction_offset_eV": 1.32, "work_of_separation_J_per_m2": 0.33, "shortest_distance_across_A": 3.44, "interface_dipole_eV": -0.03, "alignment": "straddling (type I), with the lower conduction edge in CsAu and the higher valence edge in CsAu"}, "standard_errors": {}, "definitions": {"valence_offset_eV": "The film's valence edge less the substrate's.", "conduction_offset_eV": "The film's conduction edge less the substrate's.", "work_of_separation_J_per_m2": "The energy to part the interface into two relaxed slabs, with the film still strained.", "shortest_distance_across_A": "The shortest distance between an atom of the substrate and one of the film.", "interface_dipole_eV": "How far joining raises the film's levels against the substrate's, from where a common vacuum level puts them."}, "search": ["the learned potential PET-MAD, with D3's dispersion, relaxed 32 placings, and has a work of separation of 0.35 J/m² for this one", "CsAu ends, before relaxing and in one cell of its face, in CsAu, CsAu at 3.0 Å", "BN ends, before relaxing and in one cell of its face, in BN, BN at 3.2 Å"], "other_endings": [], "bonding": "shortest distance across 3.44 Å (N–Cs, the film's atom first); contacts within 1.17 times their covalent radii and 0.7 Å of both atoms' shortest: N–Cs 4.0 per nm² at 3.44–3.53 Å, B–Cs 9.3 per nm² at 3.53–3.83 Å", "structure": {"cell_A": [[4.21, 0.0, 0.0], [0.0, 17.86, 0.0], [0.0, 0.0, 56.0]], "symbols": "Cs Au Cs Au Cs Au Cs Au Cs Au Cs Au Cs Au Cs Au Cs Au Cs Au Cs Au Cs Au Cs Au Cs Au Cs Au Cs Au Cs Au Cs Au Cs Au Cs Au Cs Au Cs Au Cs Au Cs Au B N B N B N B N B N B N B N B N B N B N B N B N B N B N B N B N B N B N B N B N B N B N B N B N B N B N B N B N B N B N B N B N B N B N B N B N B N B N B N B N B N B N B N B N B N B N B N B N B N B N B N B N B N B N B N B N B N B N B N B N B N B N B N B N B N B N B N B N B N B N B N B N B N B N B N B N B N B N B N B N B N B N B N B N", "substrate_atoms": 48, "positions_from_the_learned_potential_A": [[0.0, 2.98, 7.61], [2.1, 0.0, 7.8], [4.21, 0.0, 10.67], [2.1, 2.98, 10.57], [0.0, 2.98, 13.59], [2.1, 0.0, 13.59], [0.0, 0.0, 16.57], [2.1, 2.98, 16.57], [0.0, 2.98, 19.54], [2.1, 0.0, 19.54], [0.0, 0.0, 22.52], [2.1, 2.98, 22.52], [0.01, 2.96, 25.46], [2.11, 17.84, 25.49], [0.03, 17.81, 28.5], [2.12, 2.92, 28.27], [0.0, 8.93, 7.61], [2.1, 5.95, 7.8], [4.21, 5.95, 10.67], [2.1, 8.93, 10.57], [0.0, 8.93, 13.59], [2.1, 5.95, 13.59], [0.0, 5.95, 16.57], [2.1, 8.93, 16.57], [0.0, 8.93, 19.54], [2.1, 5.95, 19.54], [0.0, 5.95, 22.52], [2.1, 8.93, 22.52], [0.01, 8.91, 25.47], [2.12, 5.93, 25.5], [0.03, 5.91, 28.51], [2.11, 8.9, 28.28], [0.0, 14.88, 7.61], [2.1, 11.91, 7.8], [4.21, 11.91, 10.67], [2.1, 14.89, 10.57], [0.0, 14.88, 13.59], [2.1, 11.91, 13.59], [0.0, 11.91, 16.57], [2.1, 14.88, 16.57], [0.0, 14.88, 19.54], [2.1, 11.91, 19.54], [0.0, 11.91, 22.52], [2.1, 14.88, 22.52], [4.2, 14.86, 25.49], [2.11, 11.88, 25.5], [0.01, 11.88, 28.52], [2.08, 14.84, 28.35], [3.74, 5.83, 48.39], [3.05, 7.11, 48.38], [3.0, 7.1, 45.04], [3.69, 5.82, 45.04], [3.71, 5.84, 41.7], [3.03, 7.11, 41.7], [3.02, 7.11, 38.45], [3.71, 5.84, 38.45], [3.72, 5.84, 35.11], [3.03, 7.12, 35.1], [3.0, 7.12, 31.8], [3.69, 5.84, 31.8], [3.74, 8.38, 48.39], [3.05, 9.66, 48.38], [3.0, 9.65, 45.04], [3.69, 8.38, 45.04], [3.71, 8.39, 41.7], [3.03, 9.66, 41.7], [3.02, 9.66, 38.45], [3.71, 8.39, 38.45], [3.72, 8.39, 35.11], [3.03, 9.67, 35.1], [3.0, 9.66, 31.78], [3.69, 8.39, 31.79], [1.64, 7.11, 48.39], [0.95, 8.38, 48.38], [0.9, 8.38, 45.04], [1.59, 7.1, 45.04], [1.61, 7.11, 41.7], [0.92, 8.39, 41.7], [0.92, 8.39, 38.45], [1.6, 7.11, 38.45], [1.61, 7.12, 35.11], [0.93, 8.39, 35.1], [0.89, 8.39, 31.8], [1.58, 7.12, 31.8], [3.74, 10.93, 48.39], [3.05, 12.21, 48.38], [3.0, 12.2, 45.04], [3.69, 10.93, 45.04], [3.71, 10.94, 41.7], [3.03, 12.22, 41.7], [3.02, 12.22, 38.45], [3.71, 10.94, 38.45], [3.72, 10.94, 35.1], [3.03, 12.22, 35.09], [3.0, 12.22, 31.77], [3.69, 10.94, 31.76], [1.64, 9.66, 48.39], [0.95, 10.93, 48.38], [0.9, 10.93, 45.04], [1.59, 9.65, 45.04], [1.61, 9.66, 41.7], [0.92, 10.94, 41.7], [0.92, 10.94, 38.45], [1.6, 9.66, 38.45], [1.61, 9.67, 35.1], [0.92, 10.94, 35.09], [0.9, 10.94, 31.79], [1.58, 9.67, 31.81], [3.74, 13.48, 48.39], [3.05, 14.76, 48.38], [3.0, 14.75, 45.04], [3.69, 13.48, 45.04], [3.71, 13.49, 41.7], [3.03, 14.77, 41.7], [3.02, 14.77, 38.45], [3.71, 13.49, 38.45], [3.71, 13.5, 35.09], [3.03, 14.77, 35.09], [3.0, 14.77, 31.75], [3.69, 13.49, 31.74], [1.64, 12.21, 48.39], [0.95, 13.48, 48.38], [0.9, 13.48, 45.04], [1.59, 12.2, 45.04], [1.61, 12.22, 41.7], [0.92, 13.49, 41.7], [0.92, 13.49, 38.45], [1.6, 12.22, 38.45], [1.61, 12.22, 35.09], [0.92, 13.5, 35.09], [0.9, 13.5, 31.77], [1.58, 12.22, 31.76], [3.74, 16.04, 48.39], [3.05, 17.31, 48.38], [3.0, 17.31, 45.04], [3.69, 16.03, 45.04], [3.71, 16.04, 41.7], [3.03, 17.32, 41.7], [3.02, 17.32, 38.45], [3.71, 16.04, 38.45], [3.71, 16.05, 35.09], [3.03, 17.32, 35.09], [3.0, 17.32, 31.77], [3.69, 16.05, 31.74], [1.64, 14.76, 48.39], [0.95, 16.04, 48.38], [0.9, 16.03, 45.04], [1.59, 14.76, 45.04], [1.61, 14.77, 41.7], [0.92, 16.04, 41.7], [0.92, 16.04, 38.45], [1.6, 14.77, 38.45], [1.61, 14.77, 35.09], [0.92, 16.05, 35.09], [0.9, 16.04, 31.77], [1.58, 14.77, 31.81], [3.74, 0.73, 48.39], [3.05, 2.0, 48.38], [3.0, 2.0, 45.04], [3.69, 0.72, 45.04], [3.71, 0.73, 41.7], [3.03, 2.01, 41.7], [3.02, 2.01, 38.45], [3.71, 0.73, 38.45], [3.71, 0.74, 35.1], [3.03, 2.01, 35.1], [3.0, 2.02, 31.79], [3.68, 0.74, 31.76], [1.64, 17.31, 48.39], [0.95, 0.73, 48.38], [0.9, 0.72, 45.04], [1.59, 17.31, 45.04], [1.61, 17.32, 41.7], [0.92, 0.73, 41.7], [0.92, 0.73, 38.45], [1.6, 17.32, 38.45], [1.61, 17.32, 35.1], [0.92, 0.74, 35.09], [0.9, 0.74, 31.8], [1.58, 17.32, 31.76], [3.74, 3.28, 48.39], [3.05, 4.55, 48.38], [3.0, 4.55, 45.04], [3.69, 3.27, 45.04], [3.71, 3.29, 41.7], [3.03, 4.56, 41.7], [3.02, 4.56, 38.45], [3.71, 3.29, 38.45], [3.71, 3.29, 35.1], [3.03, 4.57, 35.11], [3.0, 4.56, 31.8], [3.69, 3.29, 31.79], [1.64, 2.0, 48.39], [0.95, 3.28, 48.38], [0.9, 3.27, 45.04], [1.59, 2.0, 45.04], [1.61, 2.01, 41.7], [0.92, 3.29, 41.7], [0.92, 3.29, 38.45], [1.6, 2.01, 38.45], [1.61, 2.02, 35.1], [0.92, 3.29, 35.1], [0.89, 3.29, 31.8], [1.58, 2.01, 31.81], [1.64, 4.55, 48.39], [0.95, 5.83, 48.38], [0.9, 5.82, 45.04], [1.59, 4.55, 45.04], [1.61, 4.56, 41.7], [0.92, 5.84, 41.7], [0.92, 5.84, 38.45], [1.6, 4.56, 38.45], [1.61, 4.57, 35.11], [0.92, 5.84, 35.1], [0.9, 5.84, 31.82], [1.58, 4.57, 31.8]], "relaxed_positions_A": [[0.0, 2.98, 7.61], [2.1, 0.0, 7.8], [4.21, 0.0, 10.67], [2.1, 2.98, 10.57], [0.0, 2.98, 13.59], [2.1, 0.0, 13.59], [0.0, 0.0, 16.57], [2.1, 2.98, 16.57], [0.0, 2.98, 19.54], [2.1, 0.0, 19.54], [0.0, 0.0, 22.52], [2.1, 2.98, 22.52], [0.01, 2.95, 25.48], [2.11, 17.84, 25.5], [0.02, 17.81, 28.42], [2.13, 2.94, 28.4], [0.0, 8.93, 7.61], [2.1, 5.95, 7.8], [4.21, 5.95, 10.67], [2.1, 8.93, 10.57], [0.0, 8.93, 13.59], [2.1, 5.95, 13.59], [0.0, 5.95, 16.57], [2.1, 8.93, 16.57], [0.0, 8.93, 19.54], [2.1, 5.95, 19.54], [0.0, 5.95, 22.52], [2.1, 8.93, 22.52], [0.01, 8.91, 25.48], [2.12, 5.93, 25.49], [0.03, 5.93, 28.41], [2.12, 8.91, 28.4], [0.0, 14.88, 7.61], [2.1, 11.91, 7.8], [4.21, 11.91, 10.67], [2.1, 14.89, 10.57], [0.0, 14.88, 13.59], [2.1, 11.91, 13.59], [0.0, 11.91, 16.57], [2.1, 14.88, 16.57], [0.0, 14.88, 19.54], [2.1, 11.91, 19.54], [0.0, 11.91, 22.52], [2.1, 14.88, 22.52], [4.22, 14.86, 25.47], [2.11, 11.89, 25.5], [0.01, 11.89, 28.42], [2.12, 14.85, 28.4], [3.65, 5.83, 48.31], [2.96, 7.11, 48.31], [2.92, 7.1, 44.96], [3.6, 5.83, 44.96], [3.62, 5.84, 41.62], [2.94, 7.12, 41.62], [2.93, 7.12, 38.37], [3.62, 5.84, 38.37], [3.73, 5.84, 35.09], [3.04, 7.12, 35.09], [2.98, 7.12, 31.81], [3.67, 5.84, 31.8], [3.65, 8.38, 48.31], [2.96, 9.66, 48.31], [2.92, 9.66, 44.96], [3.6, 8.38, 44.96], [3.62, 8.39, 41.62], [2.94, 9.67, 41.62], [2.93, 9.67, 38.37], [3.62, 8.39, 38.37], [3.73, 8.39, 35.09], [3.04, 9.67, 35.09], [2.98, 9.66, 31.79], [3.67, 8.39, 31.81], [1.55, 7.11, 48.31], [0.86, 8.38, 48.31], [0.81, 8.38, 44.96], [1.5, 7.1, 44.96], [1.52, 7.12, 41.62], [0.83, 8.39, 41.62], [0.83, 8.39, 38.37], [1.52, 7.12, 38.37], [1.62, 7.12, 35.09], [0.94, 8.39, 35.09], [0.88, 8.39, 31.81], [1.57, 7.11, 31.82], [3.65, 10.94, 48.31], [2.96, 12.21, 48.31], [2.92, 12.21, 44.96], [3.6, 10.93, 44.96], [3.62, 10.94, 41.62], [2.94, 12.22, 41.62], [2.93, 12.22, 38.37], [3.62, 10.94, 38.37], [3.73, 10.94, 35.08], [3.04, 12.22, 35.08], [2.98, 12.22, 31.79], [3.67, 10.94, 31.78], [1.55, 9.66, 48.31], [0.86, 10.94, 48.31], [0.81, 10.93, 44.96], [1.5, 9.66, 44.96], [1.52, 9.67, 41.62], [0.83, 10.94, 41.62], [0.83, 10.94, 38.37], [1.52, 9.67, 38.37], [1.62, 9.67, 35.08], [0.94, 10.94, 35.08], [0.88, 10.94, 31.81], [1.57, 9.67, 31.84], [3.65, 13.49, 48.31], [2.96, 14.76, 48.31], [2.92, 14.76, 44.96], [3.6, 13.48, 44.96], [3.62, 13.5, 41.62], [2.94, 14.77, 41.62], [2.93, 14.77, 38.37], [3.62, 13.5, 38.37], [3.73, 13.5, 35.08], [3.04, 14.77, 35.08], [2.98, 14.77, 31.77], [3.67, 13.49, 31.77], [1.55, 12.21, 48.31], [0.86, 13.49, 48.31], [0.81, 13.48, 44.96], [1.5, 12.21, 44.96], [1.52, 12.22, 41.62], [0.83, 13.5, 41.62], [0.83, 13.5, 38.37], [1.52, 12.22, 38.37], [1.62, 12.22, 35.08], [0.94, 13.5, 35.08], [0.88, 13.5, 31.79], [1.57, 12.22, 31.78], [3.65, 16.04, 48.31], [2.96, 17.32, 48.31], [2.92, 17.31, 44.96], [3.6, 16.03, 44.96], [3.62, 16.05, 41.62], [2.94, 17.32, 41.62], [2.93, 17.32, 38.37], [3.62, 16.05, 38.37], [3.73, 16.05, 35.08], [3.04, 17.32, 35.08], [2.98, 17.32, 31.79], [3.67, 16.05, 31.77], [1.55, 14.76, 48.31], [0.86, 16.04, 48.31], [0.81, 16.03, 44.96], [1.5, 14.76, 44.96], [1.52, 14.77, 41.62], [0.83, 16.05, 41.62], [0.83, 16.05, 38.37], [1.52, 14.77, 38.37], [1.62, 14.77, 35.08], [0.94, 16.05, 35.08], [0.88, 16.04, 31.79], [1.57, 14.77, 31.83], [3.65, 0.73, 48.31], [2.96, 2.01, 48.31], [2.92, 2.0, 44.96], [3.6, 0.73, 44.96], [3.62, 0.74, 41.62], [2.94, 2.01, 41.62], [2.93, 2.01, 38.37], [3.62, 0.74, 38.37], [3.73, 0.74, 35.08], [3.04, 2.01, 35.09], [2.98, 2.02, 31.8], [3.67, 0.74, 31.78], [1.55, 17.32, 48.31], [0.86, 0.73, 48.31], [0.81, 0.73, 44.96], [1.5, 17.31, 44.96], [1.52, 17.32, 41.62], [0.83, 0.74, 41.62], [0.83, 0.74, 38.37], [1.52, 17.32, 38.37], [1.62, 17.32, 35.08], [0.94, 0.74, 35.08], [0.88, 0.74, 31.82], [1.56, 17.32, 31.78], [3.65, 3.28, 48.31], [2.96, 4.56, 48.31], [2.92, 4.55, 44.96], [3.6, 3.28, 44.96], [3.62, 3.29, 41.62], [2.94, 4.56, 41.62], [2.93, 4.57, 38.37], [3.62, 3.29, 38.37], [3.73, 3.29, 35.09], [3.04, 4.57, 35.09], [2.98, 4.56, 31.81], [3.67, 3.29, 31.82], [1.55, 2.01, 48.31], [0.86, 3.28, 48.31], [0.81, 3.28, 44.96], [1.5, 2.0, 44.96], [1.52, 2.01, 41.62], [0.83, 3.29, 41.62], [0.83, 3.29, 38.37], [1.52, 2.01, 38.37], [1.62, 2.01, 35.09], [0.94, 3.29, 35.09], [0.88, 3.29, 31.81], [1.57, 2.01, 31.84], [1.55, 4.56, 48.31], [0.86, 5.83, 48.31], [0.81, 5.83, 44.96], [1.5, 4.55, 44.96], [1.52, 4.56, 41.62], [0.83, 5.84, 41.62], [0.83, 5.84, 38.37], [1.52, 4.57, 38.37], [1.62, 4.57, 35.09], [0.94, 5.84, 35.09], [0.88, 5.84, 31.83], [1.57, 4.57, 31.82]], "largest_force_eV_per_A": 0.051}, "run_times": ["structure search with the learned potential PET-MAD and D3 (216 atoms): 902 s on 16 vCPUs (AMD EPYC).", "r²SCAN+rVV10 potentials and edges of a bulk crystal in our DFT code, 2 runs (2 to 4 atoms): 3 to 4 s each on 16 vCPUs (AMD EPYC).", "HSE06 band edges of a bulk crystal in our DFT code, 2 runs (2 to 4 atoms): 4 to 5 s each on 16 vCPUs (AMD EPYC).", "r²SCAN+rVV10 relaxation of a slab in our DFT code, 3 runs (48 to 216 atoms): 26 to 435 s each on 16 vCPUs (AMD EPYC, Intel Xeon).", "r²SCAN+rVV10 single point of a slab in our DFT code, 3 runs (48 to 216 atoms): 40 to 292 s each on 16 vCPUs (AMD EPYC, Intel Xeon)."]}